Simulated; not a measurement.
{"formula": "MnTi4Te8", "space_group": "C2/m", "property": "Bader charges", "method": {"name": "r²SCAN+rVV10, with Bader's analysis of the density", "program": "our DFT code", "known_error": "In our tests on over 100 crystals, our DFT code's and VASP's mean charges of an element differed by 0.01 e in the median, and by about 0.3 e at most, in perchlorates, where our DFT code's match a calculation with all the electrons."}, "notes": ["Sites are numbered by element in the order of the structure's list, and are given only where an element's atoms differ by 0.05 e or more.", "A Bader charge is not an oxidation state: in a salt it's usually smaller, and in an alloy it also counts how the atoms share the space.", "Our own script averages the atoms' charges, and gives any maximum of the density on a bond between two like atoms of a non-metal or metalloid to those atoms.", "Electrons between the atoms, as in an electride, count as an atom's unless the density has a maximum there.", "The values leave out spin–orbit coupling.", "The remaining notes are on the crystal's structure and ground state.", "r²SCAN+rVV10 can give a metal moments that are too large, or that the real one lacks, and can choose the wrong order."], "structure": {"cell": {"a": 13.088, "b": 7.751, "c": 9.302, "beta": 134.12}, "sites": [["Mn", "2a", 0, 0, 0], ["Ti", "4h", 0, 0.2698, 0.5], ["Ti", "4i", 0.2527, 0, 0.0111], ["Te", "4i", 0.0398, 0, 0.3381], ["Te", "4i", 0.4536, 0, 0.6712], ["Te", "8j", 0.2084, 0.2557, 0.1719]], "relaxed_in": "r²SCAN+rVV10", "starting_structure": "a guess, made by putting other elements into another crystal's structure, and relaxing or resizing it with learned potentials"}, "values": {"mean_charges_e": {"Mn": 0.93, "Ti": 1.46, "Te": -0.85}, "charges_of_unlike_sites_e": {"Te1": -0.86, "Te2": -0.8, "Te3": -0.86}, "mean_basin_volumes_Å3": {"Mn": 12.9, "Ti": 11.2, "Te": 35.1}}, "ground_state": {"method": "r²SCAN+rVV10", "program": "our DFT code", "energy_above_hull_meV_per_atom": 3, "magnetic_order": "ferrimagnetic"}, "run_times": {"this_property": ["Our DFT code, r²SCAN+rVV10 single point with Bader charges (13 atoms, 256 k-points, spin-polarised): 48 s on 16 vCPUs (AMD EPYC)."]}}